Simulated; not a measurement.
{"reaction": "SnCl2 + (CH3)3CNH2 → Sn((CH3)3CNH)Cl + HCl", "what": "Protolysis in the gas: the (CH3)3CNH of (CH3)3CNH2 takes the place of Cl on Sn, and that leaves with its H.", "about": "One reaction of two uncharged molecules in the gas. The first is a precursor for atomic layer or chemical vapour deposition, a fragment of one or the product of its earlier exchanges, and the other a co-reactant, etchant, by-product or radical that it may meet. Such reactions run where doses overlap, and are only analogues of those on a surface. The reaction was listed by rule, so the same pair may react faster in another way, and its molecules may never have been made. Each is taken as a monomer, though some, such as BH3 and many of Al's, dimerise. Formulas show which atoms are joined, and no multiple bonds.", "method": {"program": "PySCF 2.15.1, in Gaussian basis sets with density fitting. Elements beyond Kr have scalar-relativistic core potentials, and lighter ones no relativity.", "search": "The learned potential OrbMol-v2 searched each molecule's shapes, conformers and spins. It sought the path from random guesses with the bonds half made, and by drawing the free molecules together, and followed each saddle down on both sides. Isomers of one complex are taken to interconvert freely.", "structures": "The lowest few forms of each molecule and the lowest path's saddles were relaxed in ωB97X-D3(BJ), in def2-TZVP with def2-SVP on C and H. So were that path's intermediates, and the reactants' complex and the deepest one where the potential binds them by over 34 kJ/mol, in one whole spin. That functional also gave the harmonic vibrations (by finite differences), the dipoles, the Mayer bond orders and the Hirshfeld charges, whose free atoms are spherical, spin-restricted Hartree–Fock ones.", "energies": "Single points on those structures in def2-TZVPD, with no counterpoise correction. ωB97M-V is the main method, and each molecule has the spin that is lowest in it. Open shells are unrestricted, and so is a singlet saddle, pair's complex or molecule with a partly filled d shell, where ωB97X-D3(BJ) finds that lower. Those states were tested for stability only in that functional, from which the others start. The d⁰ molecules of Cr, Ru and Os were tested too, unless a doubt says otherwise, but are taken as open shells only where all four functionals prefer that by 8 kJ/mol or more, since exact exchange favours it. Other singlet molecules are restricted and untested. r²SCAN has no exact exchange, and usually puts barriers too low. Spin–orbit coupling is left out, but for the levels of free O, OH and halogen atoms, which are from separate first-order PBE0 runs in our DFT code.", "CCSD(T)": "On restricted Hartree–Fock orbitals with a frozen core, in def2-TZVPP, plus MP2's change on going to def2-QZVPP. It isn't extrapolated to a complete basis. Transition metals' outer s and p shells, and the d shells of Ga to Br and In to I, are correlated in these valence bases with no counterpoise correction, which overbinds their saddles and complexes (by up to 26 kJ/mol, or 39%, in a few tests in MP2).", "thermal_terms": "Ideal gases at 1 bar, of rigid rotors with unscaled harmonic vibrations, each in one conformer. The entropy of modes under about 100 cm⁻¹ is damped by Grimme's formula. All the methods share these terms.", "rates": "Transition-state theory from the free reactants over each saddle, with Eckart's tunnelling. That is in series with their meeting, as hard spheres 5 Å across, and with the products' parting, by detailed balance with such a meeting (or for a single product, with its falling apart at kT/h). They're forward rates, in the limit of high pressure, with any complex in a steady state. An error of 10 kJ/mol changes one eightfold at 300 °C. The shared entropies' error can be tenfold too, and isn't in the spread."}, "known_errors": ["Against measurements on small molecules, ωB97M-V missed three of our five marks. Its reaction enthalpies are off by 7 kJ/mol on average (8%) in 27 cases with no transition metal, which passed, and by 20 (24%) in 14 with one, which missed. Its 16 rates of abstraction are off threefold on average, which passed. Its 12 other rates are off twentyfold, and their changes between like cases by 106%, which missed. The worst are its only two of transition metals: Ti(NMe2)4 with NH3 is ten million times too slow, for no known reason, and Fe(CO)4 with H2, which changes spin, 20,000 times too fast. Its 20 activation energies are off by 7 kJ/mol (42%), which missed. In that order CCSD(T), which lacks that Ti case, is off by 6%, 16%, elevenfold, eightfold and 21%. Four more cases have no calculated rate. Nearly all the rates are of silanes and germanes, and none is of Mo, W, Ru, Rh or Ir, nor of an exchange between centres, a silylation, an addition to an oxo or a transfer of O.", "In 47 random cases with a rate, most of them small, a separate search from other random starts gave one over ten times higher in 1 (2%), by 300,000 times, and over ten times lower in 2.", "DFT refines only the potential's lowest saddle for a stage, unless that fails. "], "molecules": {"SnCl2": {"spin": "singlet", "reacting_bonds": ["Sn–Cl 2.35 Å, order 1.01"], "charges_e": ["Sn +0.49"], "dipole_D": 3.31, "symmetry_number": 2}, "(CH3)3CNH2": {"spin": "singlet", "reacting_bonds": ["H–N 1.02 Å, order 0.99"], "dipole_D": 1.29, "symmetry_number": 1}, "Sn((CH3)3CNH)Cl": {"spin": "singlet", "reacting_bonds": ["Sn–N 2.00 Å, order 1.07"], "charges_e": ["Sn +0.39"], "dipole_D": 3.75, "symmetry_number": 1}, "HCl": {"spin": "singlet", "reacting_bonds": ["H–Cl 1.28 Å, order 0.99"], "dipole_D": 1.26, "symmetry_number": 1}}, "reaction_enthalpy_at_298_K_kJ_mol": {"ωB97M-V": 72.8, "PW6B95-D3(BJ)": 75.9, "PBE0-D3(BJ)": 74.2, "r²SCAN-D4": 72.2, "CCSD(T)": 61.5, "range": "14.4 kJ/mol, 20% of their mean size", "signs": "agree"}, "of_which_zero_point_kJ_mol": -12.3, "reaction_entropy_at_298_K_J_mol_K": -30.2, "ωB97M-V_reaction_free_energy_at_1_bar_kJ_mol": {"100 °C": 84.6, "200 °C": 88.4, "300 °C": 92.2, "400 °C": 95.9}, "paths": [{"whole_spin": "singlet", "tries": 72, "path": "The lowest found. A lower one may exist.", "stages": [{"no_barrier": "On the potential the free products can fall together into the reactants' complex with no barrier. ωB97X-D3(BJ) single points at 16 places on that approach, from +2 to -211 kJ/mol over those molecules in their lowest spins, show none over 4 kJ/mol, though one between two of them wouldn't show, and that functional and basis tend to bind more than ωB97M-V does."}], "lowest_complexes_found": [{"what": "the reactants' complex", "enthalpy_over_the_free_reactants_at_298_K_kJ_mol": {"ωB97M-V": -108.6, "PW6B95-D3(BJ)": -104.0, "PBE0-D3(BJ)": -110.7, "r²SCAN-D4": -109.9, "range": "6.7 kJ/mol, 6% of their mean size", "signs": "agree"}, "entropy_at_298_K_J_mol_K": -164.5, "parting": ["Sn–Cl 2.41 Å, order 0.85", "H–N 1.02 Å, order 0.94"], "forming": ["Sn–N 2.33 Å, order 0.40", "H–Cl 2.68 Å, order 0.03"], "charge_on_the_first_reactants_atoms_e": -0.3}]}], "rates": {"no_saddle": "The methods enter only by the reaction's free energy, so their agreement says nothing of the rate's error.", "°C": [100, 200, 300, 400], "log10_rate_constant_cm3_per_molecule_and_s": {"ωB97M-V": [-21.3, -19.1, -17.7, -16.7], "PW6B95-D3(BJ)": [-21.7, -19.5, -18.0, -17.0], "PBE0-D3(BJ)": [-21.5, -19.3, -17.8, -16.8], "r²SCAN-D4": [-21.2, -19.1, -17.7, -16.7], "CCSD(T)": [-19.7, -17.9, -16.7, -15.8], "range": [2.0, 1.6, 1.3, 1.2]}, "ωB97M-V_log10_chance_per_collision": [-11.7, -9.6, -8.3, -7.3], "ωB97M-V_limited_at_300_°C_by": "the products' parting, so this is only a ceiling, and the need to line up can make the real rate far lower"}, "run_times": ["search over shapes, conformers and spins, with the learned potential OrbMol-v2, 4 runs (2 to 17 atoms): 10 to 57 s each on 4 vCPUs (AMD EPYC, Intel Xeon).", "ωB97X-D3(BJ) relaxations and vibrations, and single points in four functionals, in PySCF, 3 runs (2 to 16 atoms): 8 to 340 s each on 4 vCPUs (AMD EPYC).", "ωB97X-D3(BJ) relaxations and vibrations, and single points in four functionals, in PySCF (17 atoms): 961 s on 8 vCPUs (Intel Xeon).", "search for a reaction's path, with the learned potential OrbMol-v2 (19 atoms): 650 s on 16 vCPUs (AMD EPYC).", "ωB97X-D3(BJ) single points along a path, in PySCF (19 atoms): 307 s on 8 vCPUs (AMD EPYC).", "ωB97X-D3(BJ) relaxation of a complex, its vibrations, and single points in four functionals, in PySCF (19 atoms): 1,336 s on 8 vCPUs (AMD EPYC).", "CCSD(T) in a triple-zeta basis, and MP2 in that and a quadruple-zeta one, in PySCF, 2 runs (2 to 3 atoms): 4 to 56 s each on 4 vCPUs (AMD EPYC).", "CCSD(T) in a triple-zeta basis, and MP2 in that and a quadruple-zeta one, in PySCF (16 atoms): 439 s on 16 vCPUs (AMD EPYC).", "CCSD(T) in a triple-zeta basis, and MP2 in that and a quadruple-zeta one, in PySCF (17 atoms): 1,715 s on 32 vCPUs (AMD EPYC)."]}